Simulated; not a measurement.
{"material": "P-3m1 SrMg₂N₂(0001) on I-42d AgAlSe₂(103)", "family": "junctions of semiconductors and insulators", "design": {"substrate": "AgAlSe2", "film": "SrMg2N2", "fit": 1}, "method": "One abrupt interface between two stoichiometric slabs in vacuum, at 0 K, with the film strained to the substrate. Indices are on the axes of each space group's standard setting. Each crystal was relaxed beforehand in r²SCAN+rVV10 in VASP. The learned potential PET-MAD ranked its faces and endings, and with D3 chose the arrangement, and but for magnetic metals and some other magnets set the film's thinning and inner displacements and each slab's far face, which DFT holds as they are. r²SCAN+rVV10 in our DFT code (PAW, 480 eV, dipole correction) relaxed up to 6 Å on each side of the interface, and the same atoms of each slab alone, for up to three pairs of endings. The values are those of the pair with the highest work of separation less the cost of its two cuts, which is the potential's less what the bare slabs gain in DFT. Band edges are those of the unstrained bulk crystals in HSE06, plus any spin–orbit shift from r²SCAN in VASP, lined up by the atoms' potentials in each slab's middle, and followed to the interface along any field there.", "check_against_measurements": {"summary": "The valence offsets were compared with published measurements on 103 pairs, whatever face was measured, and the conduction offsets on 40, many of them derived from measured gaps. They were 0.91 and 0.93 eV off (root mean square). Half of the valence offsets were within 0.38 eV, but 19 missed by over 1 eV, and the worst by 3.9 eV. Sorted afterwards, those with a face that is said to be made neutral by a partly filled plane, or with a warning of a field, did no better than predicting no change, and those with a gap of over 6 eV were about 1.2 eV off. The work and the dipole are unchecked. About a fifth of the library was added after this comparison: most of its magnets, ordered alloys and semimetals, every crystal of over 24 atoms, and those with Pr, Nd or a noble gas.", "properties": {"valence offset": {"bar": "missed, with a mean error in a change of 0.92 eV, against a bar of 0.35 and 1.76 for predicting no change", "least_change_taken_as_resolved": "0.95 eV"}, "conduction offset": {"bar": "missed, with a mean error in a change of 0.70 eV, against a bar of 0.35 and 1.42 for predicting no change", "least_change_taken_as_resolved": "0.95 eV"}}}, "known_limit": "Our DFT code often warns that a k-mesh, which is shifted off Γ, lacks the crystal's symmetry. For 107 bulk crystals with that warning, the HSE06 gaps were within 0.1 eV of VASP's. Its effect on the slabs is untested.", "warnings": ["Nothing tests how far the two crystals would react in time, or whether this interface could be grown. Other faces, endings or oxygen contents can give very different values."], "caution": "Some of these results are doubtful; see the notes after them.", "substrate": {"formula": "AgAlSe2", "space_group": "I-42d", "lattice_lengths_A": [5.976, 5.976, 10.875], "face": "(103)", "cells_in_the_ending": 1, "outer_planes_before_relaxing": "Se, Al at 0.5 Å, Se at 0.9 Å, Al at 1.3 Å", "on_the_relaxed_bare_face": "each element's outermost atom lies at a depth of 0.0 Å for Se, 1.4 Å for Al and 2.2 Å for Ag", "hse06_gap_eV": 2.31, "r2scan_rvv10_gap_without_spin_orbit_coupling_eV": 1.78, "spin_orbit_coupling_included": true, "bare_ionisation_energy_eV": 6.94, "bare_electron_affinity_eV": 4.63}, "film": {"formula": "SrMg2N2", "space_group": "P-3m1", "lattice_lengths_A": [3.603, 3.603, 6.334], "face": "(0001)", "cells_in_the_ending": 1, "outer_planes_before_relaxing": "Mg, N at 0.6 Å, Sr at 2.3 Å", "on_the_relaxed_bare_face": "each element's outermost atom lies at a depth of 0.0 Å for Mg, 0.6 Å for N and 2.4 Å for Sr", "note": "The lattice lengths are the unstrained crystal's, and the bare levels the strained film's.", "hse06_gap_eV": 2.95, "r2scan_rvv10_gap_without_spin_orbit_coupling_eV": 2.42, "spin_orbit_coupling_included": true, "bare_ionisation_energy_eV": 3.61, "bare_electron_affinity_eV": 0.67}, "fit": "12 cells of SrMg₂N₂(0001) on 2 of AgAlSe₂(103), with [1-100] along [010], in 125.3 Å² and 276 atoms; the film is strained by −3.0% and −4.2% in the plane and +2.3% along its normal", "values": {"valence_offset_eV": 1.45, "conduction_offset_eV": 2.08, "work_of_separation_J_per_m2": 0.67, "shortest_distance_across_A": 1.81, "interface_dipole_eV": -1.88, "alignment": "staggered (type II), with the lower conduction edge in AgAlSe₂ and the higher valence edge in SrMg₂N₂"}, "standard_errors": {}, "definitions": {"valence_offset_eV": "The film's valence edge less the substrate's.", "conduction_offset_eV": "The film's conduction edge less the substrate's.", "work_of_separation_J_per_m2": "The energy to part the interface into two relaxed slabs, with the film still strained.", "shortest_distance_across_A": "The shortest distance between an atom of the substrate and one of the film.", "interface_dipole_eV": "How far joining raises the film's levels against the substrate's, from where a common vacuum level puts them."}, "search": ["the learned potential PET-MAD, with D3's dispersion, relaxed 32 placings of 2 pairs of endings, and has a work of separation of 0.88 J/m² for this one", "AgAlSe₂ ends, before relaxing and in one cell of its face, in Se, Al at 0.5 Å, Se at 0.9 Å, Al at 1.3 Å", "SrMg₂N₂ ends, before relaxing and in one cell of its face, in Mg, N at 0.6 Å, Sr at 2.3 Å"], "other_endings": ["in the same DFT with AgAlSe₂ ending in Ag, Se at 0.4 Å, AgSe at 0.9 Å, Al at 1.5 Å, which ranks 0.07 J/m² behind: valence offset +1.59 eV, conduction offset +2.23 eV, dipole −1.30 eV and work of separation 0.60 J/m², with a bare ionisation energy of 6.51 eV for AgAlSe₂ and N–Ag nearest across (its joined cell's furthest atom, of Al, moved 1.18 Å; less sure, for the start of a reaction or of mixing)"], "bonding": "shortest distance across 1.81 Å (N–Al, the film's atom first); contacts within 1.17 times their covalent radii and 0.7 Å of both atoms' shortest: N–Al 0.8 per nm² at 1.81 Å, Mg–Se 4.0 per nm² at 2.66–2.93 Å", "structure": {"cell_A": [[5.976, 0.0, 0.0], [0.0, 20.969, 0.0], [0.0, 0.0, 51.2]], "symbols": "Ag Se Ag Se Al Se Al Se Ag Se Ag Se Al Se Al Se Ag Se Ag Se Al Se Al Se Ag Se Ag Se Al Se Al Se Ag Se Ag Se Al Se Al Se Ag Se Ag Se Al Se Al Se Ag Se Ag Se Al Se Al Se Ag Se Ag Se Al Se Al Se Ag Se Ag Se Al Se Al Se Ag Se Ag Se Al Se Al Se Ag Se Ag Se Al Se Al Se Ag Se Ag Se Al Se Al Se Mg N Sr N Mg Mg N Sr N Mg Mg N Sr N Mg Mg N Sr N Mg Mg N Sr N Mg Mg N Sr N Mg Mg N Sr N Mg Mg N Sr N Mg Mg N Sr N Mg Mg N Sr N Mg Mg N Sr N Mg Mg N Sr N Mg Mg N Sr N Mg Mg N Sr N Mg Mg N Sr N Mg Mg N Sr N Mg Mg N Sr N Mg Mg N Sr N Mg Mg N Sr N Mg Mg N Sr N Mg Mg N Sr N Mg Mg N Sr N Mg Mg N Sr N Mg Mg N Sr N Mg Mg N Sr N Mg Mg N Sr N Mg Mg N Sr N Mg Mg N Sr N Mg Mg N Sr N Mg Mg N Sr N Mg Mg N Sr N Mg Mg N Sr N Mg Mg N Sr N Mg Mg N Sr N Mg Mg N Sr N Mg Mg N Sr N Mg", "substrate_atoms": 96, "positions_from_the_learned_potential_A": [[2.79, 9.4, 7.44], [0.95, 7.96, 6.66], [2.4, 6.09, 7.76], [1.47, 3.71, 7.11], [2.51, 2.25, 8.47], [4.76, 10.49, 8.53], [0.07, 8.4, 8.76], [4.52, 6.59, 9.31], [0.3, 4.45, 9.33], [4.3, 2.59, 9.98], [5.9, 0.48, 10.39], [1.47, 8.78, 10.69], [3.03, 7.01, 11.13], [1.68, 5.05, 11.54], [2.99, 3.09, 11.93], [1.49, 1.29, 12.43], [5.98, 9.61, 12.7], [4.26, 7.62, 13.09], [0.0, 5.64, 13.48], [4.48, 3.47, 13.75], [0.0, 1.68, 14.25], [1.71, 10.18, 14.64], [2.99, 8.2, 15.03], [1.49, 6.4, 15.53], [2.99, 4.23, 15.8], [1.28, 2.25, 16.19], [2.99, 0.27, 16.58], [4.48, 8.58, 16.85], [0.0, 6.78, 17.35], [4.7, 4.8, 17.74], [0.0, 2.82, 18.13], [4.48, 1.02, 18.63], [2.99, 9.34, 18.9], [1.34, 7.35, 19.29], [3.03, 5.37, 19.88], [1.54, 3.18, 19.96], [3.05, 1.4, 20.5], [4.69, 9.9, 20.83], [0.05, 7.98, 21.19], [4.78, 5.98, 21.74], [0.23, 3.7, 22.19], [4.34, 1.91, 22.44], [5.82, 20.68, 22.57], [1.44, 8.13, 23.14], [2.67, 6.16, 22.69], [1.88, 4.49, 24.1], [3.17, 2.28, 24.55], [1.3, 0.78, 24.52], [5.77, 19.89, 7.44], [3.94, 18.45, 6.66], [5.39, 16.57, 7.76], [4.45, 14.19, 7.11], [5.5, 12.74, 8.47], [1.77, 0.01, 8.53], [3.05, 18.89, 8.76], [1.53, 17.07, 9.31], [3.29, 14.94, 9.33], [1.31, 13.07, 9.98], [2.91, 10.97, 10.39], [4.46, 19.27, 10.69], [0.04, 17.49, 11.13], [4.67, 15.53, 11.54], [0.0, 13.57, 11.93], [4.48, 11.77, 12.43], [2.99, 20.09, 12.7], [1.28, 18.11, 13.09], [2.99, 16.12, 13.48], [1.49, 13.96, 13.75], [2.99, 12.16, 14.25], [4.7, 20.66, 14.64], [0.0, 18.68, 15.03], [4.48, 16.88, 15.53], [5.98, 14.71, 15.8], [4.26, 12.73, 16.19], [0.0, 10.75, 16.58], [1.49, 19.07, 16.85], [2.99, 17.27, 17.35], [1.71, 15.29, 17.74], [2.99, 13.3, 18.13], [1.49, 11.51, 18.63], [5.98, 19.82, 18.9], [4.34, 17.8, 19.3], [0.08, 15.86, 19.93], [4.55, 13.65, 19.93], [0.05, 11.83, 20.41], [1.75, 20.35, 20.8], [3.05, 18.44, 21.22], [1.8, 16.45, 21.86], [3.41, 14.33, 22.2], [1.41, 12.48, 22.29], [2.87, 10.27, 22.78], [4.45, 18.53, 23.17], [5.5, 16.51, 22.54], [4.94, 14.95, 24.33], [5.37, 12.77, 23.47], [4.64, 10.95, 24.63], [3.95, 5.87, 44.54], [2.96, 4.13, 43.93], [4.94, 4.13, 42.14], [3.95, 5.88, 40.32], [2.96, 4.13, 39.76], [3.94, 5.88, 38.04], [2.95, 4.13, 37.47], [4.94, 4.13, 35.66], [3.95, 5.88, 33.85], [2.96, 4.13, 33.28], [3.94, 5.89, 31.56], [2.96, 4.13, 31.01], [4.95, 4.17, 29.19], [3.95, 5.85, 27.43], [2.87, 4.28, 26.61], [3.95, 9.37, 44.54], [2.96, 7.62, 43.93], [4.94, 7.63, 42.14], [3.95, 9.37, 40.32], [2.96, 7.63, 39.76], [3.94, 9.37, 38.04], [2.95, 7.63, 37.47], [4.94, 7.63, 35.66], [3.95, 9.37, 33.85], [2.96, 7.63, 33.28], [3.93, 9.37, 31.56], [2.95, 7.61, 31.03], [4.96, 7.65, 29.14], [3.94, 9.35, 27.51], [2.94, 7.63, 26.78], [0.96, 7.62, 44.54], [5.95, 5.87, 43.93], [1.96, 5.88, 42.14], [0.96, 7.63, 40.32], [5.95, 5.88, 39.76], [0.95, 7.63, 38.04], [5.94, 5.88, 37.47], [1.96, 5.88, 35.66], [0.96, 7.63, 33.85], [5.95, 5.88, 33.28], [0.95, 7.63, 31.55], [5.94, 5.86, 31.0], [1.96, 5.89, 29.16], [0.95, 7.6, 27.38], [5.95, 5.84, 26.74], [3.95, 12.86, 44.54], [2.96, 11.12, 43.93], [4.94, 11.12, 42.14], [3.95, 12.87, 40.32], [2.96, 11.12, 39.76], [3.94, 12.87, 38.04], [2.95, 11.12, 37.47], [4.94, 11.12, 35.66], [3.95, 12.87, 33.85], [2.96, 11.12, 33.28], [3.93, 12.87, 31.56], [2.95, 11.12, 31.04], [4.93, 11.12, 29.19], [3.94, 12.89, 27.56], [2.98, 11.15, 26.76], [0.96, 11.12, 44.54], [5.95, 9.37, 43.93], [1.96, 9.38, 42.14], [0.96, 11.12, 40.32], [5.95, 9.37, 39.76], [0.95, 11.12, 38.04], [5.94, 9.37, 37.47], [1.96, 9.37, 35.66], [0.96, 11.12, 33.85], [5.95, 9.37, 33.28], [0.95, 11.12, 31.56], [5.94, 9.36, 31.04], [1.94, 9.39, 29.14], [0.97, 11.12, 27.47], [5.93, 9.41, 26.71], [3.95, 16.36, 44.54], [2.96, 14.61, 43.93], [4.94, 14.62, 42.14], [3.95, 16.36, 40.32], [2.96, 14.62, 39.76], [3.94, 16.36, 38.04], [2.95, 14.62, 37.47], [4.94, 14.62, 35.66], [3.95, 16.36, 33.85], [2.96, 14.62, 33.28], [3.94, 16.37, 31.56], [2.95, 14.63, 31.04], [4.95, 14.62, 29.18], [3.94, 16.39, 27.47], [2.97, 14.62, 26.79], [0.96, 14.61, 44.54], [5.95, 12.86, 43.93], [1.96, 12.87, 42.14], [0.96, 14.62, 40.32], [5.95, 12.87, 39.76], [0.95, 14.62, 38.04], [5.94, 12.87, 37.47], [1.96, 12.87, 35.66], [0.96, 14.62, 33.85], [5.95, 12.87, 33.28], [0.95, 14.62, 31.56], [5.94, 12.87, 31.05], [1.94, 12.86, 29.16], [0.96, 14.61, 27.42], [5.9, 12.83, 26.79], [3.95, 19.85, 44.54], [2.96, 18.11, 43.93], [4.94, 18.11, 42.14], [3.95, 19.86, 40.32], [2.96, 18.11, 39.76], [3.94, 19.86, 38.04], [2.95, 18.11, 37.47], [4.94, 18.11, 35.66], [3.95, 19.86, 33.85], [2.96, 18.11, 33.28], [3.93, 19.85, 31.58], [2.95, 18.11, 31.04], [4.95, 18.11, 29.14], [3.93, 19.88, 27.43], [2.95, 18.12, 26.75], [0.96, 18.11, 44.54], [5.95, 16.36, 43.93], [1.96, 16.37, 42.14], [0.96, 18.11, 40.32], [5.95, 16.36, 39.76], [0.95, 18.11, 38.04], [5.94, 16.36, 37.47], [1.96, 16.36, 35.66], [0.96, 18.11, 33.85], [5.95, 16.36, 33.28], [0.95, 18.11, 31.57], [5.94, 16.37, 31.03], [1.95, 16.35, 29.16], [0.95, 18.13, 27.36], [5.94, 16.36, 26.75], [3.95, 2.38, 44.54], [2.96, 0.63, 43.93], [4.94, 0.64, 42.14], [3.95, 2.38, 40.32], [2.96, 0.64, 39.76], [3.94, 2.38, 38.04], [2.95, 0.64, 37.47], [4.94, 0.64, 35.66], [3.95, 2.38, 33.85], [2.96, 0.64, 33.28], [3.94, 2.39, 31.56], [2.96, 0.64, 31.04], [4.91, 0.58, 29.22], [3.87, 2.37, 26.24], [2.79, 0.46, 26.65], [0.96, 0.63, 44.54], [5.95, 19.85, 43.93], [1.96, 19.86, 42.14], [0.96, 0.64, 40.32], [5.95, 19.86, 39.76], [0.95, 0.64, 38.04], [5.94, 19.86, 37.47], [1.96, 19.86, 35.66], [0.96, 0.64, 33.85], [5.95, 19.86, 33.28], [0.96, 0.64, 31.55], [5.93, 19.87, 31.03], [1.95, 19.82, 29.19], [0.92, 0.65, 27.73], [5.94, 19.92, 26.75], [0.96, 4.13, 44.54], [5.95, 2.38, 43.93], [1.96, 2.39, 42.14], [0.96, 4.13, 40.32], [5.95, 2.38, 39.76], [0.95, 4.13, 38.04], [5.94, 2.38, 37.47], [1.96, 2.38, 35.66], [0.96, 4.13, 33.85], [5.95, 2.38, 33.28], [0.96, 4.13, 31.56], [5.94, 2.39, 30.99], [1.89, 2.39, 29.18], [0.94, 4.07, 27.49], [0.07, 2.29, 26.53]], "relaxed_positions_A": [[2.79, 9.4, 7.44], [0.95, 7.96, 6.66], [2.4, 6.09, 7.76], [1.47, 3.71, 7.11], [2.51, 2.25, 8.47], [4.76, 10.49, 8.53], [0.07, 8.4, 8.76], [4.52, 6.59, 9.31], [0.3, 4.45, 9.33], [4.3, 2.59, 9.98], [5.9, 0.48, 10.39], [1.47, 8.78, 10.69], [3.03, 7.01, 11.13], [1.68, 5.05, 11.54], [2.99, 3.09, 11.93], [1.49, 1.29, 12.43], [5.98, 9.61, 12.7], [4.26, 7.62, 13.09], [0.0, 5.64, 13.48], [4.48, 3.47, 13.75], [0.0, 1.68, 14.25], [1.71, 10.18, 14.64], [2.99, 8.2, 15.03], [1.49, 6.4, 15.53], [2.99, 4.23, 15.8], [1.28, 2.25, 16.19], [2.99, 0.27, 16.58], [4.48, 8.58, 16.85], [0.0, 6.78, 17.35], [4.7, 4.8, 17.74], [0.0, 2.82, 18.13], [4.48, 1.02, 18.63], [2.99, 9.34, 18.9], [1.32, 7.33, 19.29], [3.07, 5.37, 19.8], [1.54, 3.2, 19.94], [3.03, 1.41, 20.51], [4.71, 9.9, 20.8], [0.04, 7.98, 21.21], [4.72, 6.02, 21.74], [0.21, 3.71, 22.16], [4.33, 1.92, 22.43], [5.83, 20.67, 22.6], [1.44, 8.22, 23.13], [2.69, 6.26, 22.86], [1.84, 4.5, 24.08], [3.17, 2.28, 24.56], [1.29, 0.84, 24.51], [5.77, 19.89, 7.44], [3.94, 18.45, 6.66], [5.39, 16.57, 7.76], [4.45, 14.19, 7.11], [5.5, 12.74, 8.47], [1.77, 0.01, 8.53], [3.05, 18.89, 8.76], [1.53, 17.07, 9.31], [3.29, 14.94, 9.33], [1.31, 13.07, 9.98], [2.91, 10.97, 10.39], [4.46, 19.27, 10.69], [0.04, 17.49, 11.13], [4.67, 15.53, 11.54], [0.0, 13.57, 11.93], [4.48, 11.77, 12.43], [2.99, 20.09, 12.7], [1.28, 18.11, 13.09], [2.99, 16.12, 13.48], [1.49, 13.96, 13.75], [2.99, 12.16, 14.25], [4.7, 20.66, 14.64], [0.0, 18.68, 15.03], [4.48, 16.88, 15.53], [5.98, 14.71, 15.8], [4.26, 12.73, 16.19], [0.0, 10.75, 16.58], [1.49, 19.07, 16.85], [2.99, 17.27, 17.35], [1.71, 15.29, 17.74], [2.99, 13.3, 18.13], [1.49, 11.51, 18.63], [5.98, 19.82, 18.9], [4.27, 17.84, 19.31], [0.02, 15.91, 19.85], [4.55, 13.65, 19.9], [0.05, 11.85, 20.43], [1.74, 20.37, 20.78], [2.99, 18.43, 21.29], [1.65, 16.48, 21.85], [3.45, 14.55, 22.1], [1.39, 12.6, 22.26], [2.84, 10.4, 22.72], [4.38, 18.59, 23.23], [5.32, 16.51, 22.59], [4.81, 14.87, 24.39], [5.4, 12.74, 23.56], [4.62, 10.87, 24.59], [3.95, 5.88, 44.59], [2.95, 4.13, 43.97], [4.94, 4.14, 42.19], [3.94, 5.88, 40.36], [2.95, 4.14, 39.8], [3.94, 5.88, 38.09], [2.95, 4.14, 37.52], [4.94, 4.14, 35.71], [3.94, 5.88, 33.9], [2.95, 4.14, 33.33], [3.93, 5.89, 31.6], [2.96, 4.13, 31.03], [4.95, 4.19, 29.25], [3.94, 5.86, 27.45], [2.86, 4.27, 26.64], [3.95, 9.37, 44.59], [2.95, 7.63, 43.97], [4.94, 7.63, 42.19], [3.94, 9.38, 40.36], [2.95, 7.63, 39.8], [3.94, 9.38, 38.09], [2.95, 7.63, 37.52], [4.94, 7.63, 35.71], [3.94, 9.38, 33.9], [2.95, 7.63, 33.33], [3.93, 9.37, 31.6], [2.95, 7.62, 31.04], [4.95, 7.65, 29.19], [3.94, 9.36, 27.52], [2.95, 7.64, 26.82], [0.96, 7.63, 44.59], [5.94, 5.88, 43.97], [1.95, 5.89, 42.19], [0.95, 7.63, 40.36], [5.94, 5.88, 39.8], [0.95, 7.63, 38.09], [5.94, 5.88, 37.52], [1.95, 5.88, 35.71], [0.95, 7.63, 33.9], [5.94, 5.88, 33.33], [0.95, 7.63, 31.6], [5.93, 5.86, 31.02], [1.96, 5.89, 29.2], [0.95, 7.61, 27.43], [5.95, 5.85, 26.78], [3.95, 12.87, 44.59], [2.95, 11.12, 43.97], [4.94, 11.13, 42.19], [3.94, 12.87, 40.36], [2.95, 11.13, 39.8], [3.94, 12.87, 38.09], [2.95, 11.12, 37.52], [4.94, 11.12, 35.71], [3.94, 12.87, 33.9], [2.95, 11.13, 33.33], [3.93, 12.87, 31.61], [2.95, 11.12, 31.06], [4.94, 11.12, 29.23], [3.95, 12.9, 27.58], [2.99, 11.15, 26.79], [0.96, 11.12, 44.59], [5.94, 9.37, 43.97], [1.95, 9.38, 42.19], [0.95, 11.12, 40.36], [5.94, 9.38, 39.8], [0.95, 11.12, 38.09], [5.94, 9.38, 37.52], [1.95, 9.38, 35.71], [0.95, 11.12, 33.9], [5.94, 9.38, 33.33], [0.95, 11.12, 31.61], [5.94, 9.37, 31.06], [1.94, 9.39, 29.2], [0.98, 11.13, 27.49], [5.94, 9.4, 26.76], [3.95, 16.36, 44.59], [2.95, 14.62, 43.97], [4.94, 14.62, 42.19], [3.94, 16.37, 40.36], [2.95, 14.62, 39.8], [3.94, 16.37, 38.09], [2.95, 14.62, 37.52], [4.94, 14.62, 35.71], [3.94, 16.37, 33.9], [2.95, 14.62, 33.33], [3.94, 16.37, 31.61], [2.95, 14.63, 31.05], [4.95, 14.63, 29.23], [3.95, 16.4, 27.49], [2.98, 14.63, 26.82], [0.96, 14.62, 44.59], [5.94, 12.87, 43.97], [1.95, 12.88, 42.19], [0.95, 14.62, 40.36], [5.94, 12.87, 39.8], [0.95, 14.62, 38.09], [5.94, 12.87, 37.52], [1.95, 12.87, 35.71], [0.95, 14.62, 33.9], [5.94, 12.87, 33.33], [0.95, 14.62, 31.61], [5.94, 12.87, 31.07], [1.95, 12.87, 29.22], [0.96, 14.63, 27.45], [5.92, 12.86, 26.85], [3.95, 19.86, 44.59], [2.95, 18.11, 43.97], [4.94, 18.12, 42.19], [3.94, 19.86, 40.36], [2.95, 18.11, 39.8], [3.94, 19.86, 38.09], [2.95, 18.11, 37.52], [4.94, 18.11, 35.71], [3.94, 19.86, 33.9], [2.95, 18.11, 33.33], [3.93, 19.85, 31.62], [2.95, 18.11, 31.06], [4.94, 18.11, 29.2], [3.93, 19.89, 27.47], [2.96, 18.13, 26.78], [0.96, 18.11, 44.59], [5.94, 16.36, 43.97], [1.95, 16.37, 42.19], [0.95, 18.11, 40.36], [5.94, 16.37, 39.8], [0.95, 18.11, 38.09], [5.94, 16.37, 37.52], [1.95, 16.37, 35.71], [0.95, 18.11, 33.9], [5.94, 16.37, 33.33], [0.94, 18.12, 31.61], [5.94, 16.38, 31.05], [1.95, 16.37, 29.21], [0.95, 18.14, 27.42], [5.94, 16.37, 26.8], [3.95, 2.38, 44.59], [2.95, 0.64, 43.97], [4.94, 0.64, 42.19], [3.94, 2.39, 40.36], [2.95, 0.64, 39.8], [3.94, 2.39, 38.09], [2.95, 0.64, 37.52], [4.94, 0.64, 35.71], [3.94, 2.39, 33.9], [2.95, 0.64, 33.33], [3.93, 2.39, 31.61], [2.95, 0.65, 31.07], [4.92, 0.57, 29.28], [3.87, 2.39, 26.22], [2.78, 0.47, 26.67], [0.96, 0.64, 44.59], [5.94, 19.86, 43.97], [1.95, 19.86, 42.19], [0.95, 0.64, 40.36], [5.94, 19.86, 39.8], [0.95, 0.64, 38.09], [5.94, 19.86, 37.52], [1.95, 19.86, 35.71], [0.95, 0.64, 33.9], [5.94, 19.86, 33.33], [0.95, 0.64, 31.6], [5.92, 19.87, 31.05], [1.95, 19.84, 29.22], [0.91, 0.65, 27.74], [5.93, 19.92, 26.8], [0.96, 4.13, 44.59], [5.94, 2.38, 43.97], [1.95, 2.39, 42.19], [0.95, 4.13, 40.36], [5.94, 2.39, 39.8], [0.95, 4.14, 38.09], [5.94, 2.39, 37.52], [1.95, 2.39, 35.71], [0.95, 4.14, 33.9], [5.94, 2.39, 33.33], [0.96, 4.14, 31.61], [5.94, 2.4, 31.01], [1.86, 2.39, 29.24], [0.93, 4.08, 27.51], [0.06, 2.3, 26.56]], "largest_force_eV_per_A": 0.032}, "notes_on_the_results": {"warnings": ["The joined cell has next to no gap in r²SCAN, so the offsets depend on how the states there are filled.", "The joined cell has rearranged, moving an atom of Al in AgAlSe₂ by 1.3 Å, and another search could end elsewhere."]}, "run_times": ["structure search with the learned potential PET-MAD and D3 (276 atoms): 533 s on 16 vCPUs (AMD EPYC).", "r²SCAN+rVV10 potentials and edges of a bulk crystal in our DFT code, 2 runs (5 to 8 atoms): 6 s each on 16 vCPUs (AMD EPYC).", "HSE06 band edges of a bulk crystal in our DFT code, 2 runs (5 to 8 atoms): 9 s each on 16 vCPUs (AMD EPYC, Intel Xeon).", "r²SCAN+rVV10 relaxation of a slab in our DFT code, 5 runs (96 to 276 atoms): 231 to 4,654 s each on 16 vCPUs (Intel Xeon).", "r²SCAN+rVV10 single point of a slab in our DFT code, 5 runs (96 to 276 atoms): 121 to 1,421 s each on 16 vCPUs (Intel Xeon)."]}